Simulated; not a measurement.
{"series": "Reactions with CH3SH in the gas: protolysis, by its H–CH3S, at a precursor's CH2CHCH2", "what_changes": "the precursor, which may be a fragment of one or the product of its earlier exchanges, and may never have been made", "about": "These values are gathered from the members' own records, and the series may have further members that aren't given here. A pair of members is compared in the methods that have both. The methods disagree on it if two put it in opposite orders, each by more than any stated margin, and it's otherwise too close to tell if one is within that margin. Signs are counted likewise. A percentage is null where the mean size is within the margin. Agreement between methods doesn't show that they're right.", "quantities": [{"quantity": "the reaction's enthalpy at 298 K, in kJ/mol", "methods_and_checks": ["Single points in def2-TZVPD in PySCF, on ωB97X-D3(BJ) structures (or in a few cases ωB97X-V's) that the learned potential OrbMol-v2 proposed, with harmonic thermal terms. Each is one reaction of free molecules in the gas, which was listed by rule, and the pair may react faster in another way. Against measurements on small molecules, ωB97M-V missed three of our five marks. Its reaction enthalpies are off by 7 kJ/mol on average (8%) in 27 cases with no transition metal, which passed, and by 20 (24%) in 14 with one, which missed. Its 16 rates of abstraction are off threefold on average, which passed. Its 12 other rates are off twentyfold, and their changes between like cases by 106%, which missed. The worst are its only two of transition metals: Ti(NMe2)4 with NH3 is ten million times too slow, for no known reason, and Fe(CO)4 with H2, which changes spin, 20,000 times too fast. Its 20 activation energies are off by 7 kJ/mol (42%), which missed. In that order CCSD(T), which lacks that Ti case, is off by 6%, 16%, elevenfold, eightfold and 21%. Four more cases have no calculated rate. Nearly all the rates are of silanes and germanes, and none is of Mo, W, Ru, Rh or Ir, nor of an exchange between centres, a silylation, an addition to an oxo or a transfer of O."], "members": [{"member": "Ni(CH2CHCH2)2 + CH3SH → Ni(CH2CHCH2)(CH3S) + CH3CHCH2", "note": "Its own record has doubts.", "ωB97M-V": 10.3, "PW6B95-D3(BJ)": 6.9, "PBE0-D3(BJ)": 10.7, "r²SCAN-D4": 16.3}, {"member": "Ni(CH2CHCH2)Cp + CH3SH → Ni(CH3S)Cp + CH3CHCH2 (Cp is cyclopentadienyl, C5H5) (Ni(CH3S)Cp as a triplet)", "note": "Its own record has doubts.", "ωB97M-V": -14.4, "PW6B95-D3(BJ)": -20.1, "PBE0-D3(BJ)": -21.4, "r²SCAN-D4": 12.0}, {"member": "Pt(CH2CHCH2)2 + CH3SH → Pt(CH2CHCH2)(CH3S) + CH3CHCH2", "note": "Its own record has doubts.", "ωB97M-V": -1.6, "PW6B95-D3(BJ)": -14.4, "PBE0-D3(BJ)": -10.6, "r²SCAN-D4": -18.2}, {"member": "Rh(CH2CHCH2)(CO)2 + CH3SH → Rh(CH3S)(CO)2 + CH3CHCH2", "ωB97M-V": 33.7, "PW6B95-D3(BJ)": 28.9, "PBE0-D3(BJ)": 31.9, "r²SCAN-D4": 31.6}, {"member": "Rh(CH2CHCH2)3 + CH3SH → Rh(CH2CHCH2)2(CH3S) + CH3CHCH2", "ωB97M-V": -13.4, "PW6B95-D3(BJ)": -22.9, "PBE0-D3(BJ)": -20.0, "r²SCAN-D4": -20.6}], "agreement": {"margin": 4.0, "all methods": {"on_each_member's_sign": {"agree": 3, "disagree": 1, "too_close_to_tell": 1}, "on_each_pair's_order": {"agree": 7, "disagree": 1, "too_close_to_tell": 2}}, "PW6B95-D3(BJ) against ωB97M-V": {"on_each_member's_sign": {"agree": 4, "disagree": 0, "too_close_to_tell": 1}, "on_each_pair's_order": {"agree": 9, "disagree": 0, "too_close_to_tell": 1}, "mean_difference": -7.24, "mean_absolute_difference_as_percent_of_the_mean_size": 49.3, "mean_absolute_difference_in_changes_between_members_as_percent_of_their_mean_size": 19.6}, "PBE0-D3(BJ) against ωB97M-V": {"on_each_member's_sign": {"agree": 4, "disagree": 0, "too_close_to_tell": 1}, "on_each_pair's_order": {"agree": 9, "disagree": 0, "too_close_to_tell": 1}, "mean_difference": -4.8, "mean_absolute_difference_as_percent_of_the_mean_size": 33.8, "mean_absolute_difference_in_changes_between_members_as_percent_of_their_mean_size": 20.0}, "r²SCAN-D4 against ωB97M-V": {"on_each_member's_sign": {"agree": 3, "disagree": 1, "too_close_to_tell": 1}, "on_each_pair's_order": {"agree": 7, "disagree": 1, "too_close_to_tell": 2}, "mean_difference": 1.3, "mean_absolute_difference_as_percent_of_the_mean_size": 79.4, "mean_absolute_difference_in_changes_between_members_as_percent_of_their_mean_size": 82.7}}}, {"quantity": "the enthalpy of the fastest path's highest saddle over the free reactants at 298 K, in kJ/mol", "methods_and_checks": ["Single points in def2-TZVPD in PySCF, on ωB97X-D3(BJ) structures (or in a few cases ωB97X-V's) that the learned potential OrbMol-v2 proposed, with harmonic thermal terms. Each is one reaction of free molecules in the gas, which was listed by rule, and the pair may react faster in another way. Against measurements on small molecules, ωB97M-V missed three of our five marks. Its reaction enthalpies are off by 7 kJ/mol on average (8%) in 27 cases with no transition metal, which passed, and by 20 (24%) in 14 with one, which missed. Its 16 rates of abstraction are off threefold on average, which passed. Its 12 other rates are off twentyfold, and their changes between like cases by 106%, which missed. The worst are its only two of transition metals: Ti(NMe2)4 with NH3 is ten million times too slow, for no known reason, and Fe(CO)4 with H2, which changes spin, 20,000 times too fast. Its 20 activation energies are off by 7 kJ/mol (42%), which missed. In that order CCSD(T), which lacks that Ti case, is off by 6%, 16%, elevenfold, eightfold and 21%. Four more cases have no calculated rate. Nearly all the rates are of silanes and germanes, and none is of Mo, W, Ru, Rh or Ir, nor of an exchange between centres, a silylation, an addition to an oxo or a transfer of O."], "members": [{"member": "Ni(CH2CHCH2)2 + CH3SH → Ni(CH2CHCH2)(CH3S) + CH3CHCH2", "note": "Its own record has doubts.", "ωB97M-V": 37.6, "PW6B95-D3(BJ)": 31.5, "PBE0-D3(BJ)": 12.1, "r²SCAN-D4": 7.3}, {"member": "Ni(CH2CHCH2)Cp + CH3SH → Ni(CH3S)Cp + CH3CHCH2 (Cp is cyclopentadienyl, C5H5) (Ni(CH3S)Cp as a triplet)", "note": "Its own record has doubts.", "ωB97M-V": 64.6, "PW6B95-D3(BJ)": 57.6, "PBE0-D3(BJ)": 36.4, "r²SCAN-D4": 65.4}, {"member": "Pt(CH2CHCH2)2 + CH3SH → Pt(CH2CHCH2)(CH3S) + CH3CHCH2", "note": "Its own record has doubts.", "ωB97M-V": 14.5, "PBE0-D3(BJ)": -13.2, "r²SCAN-D4": -19.9}, {"member": "Rh(CH2CHCH2)(CO)2 + CH3SH → Rh(CH3S)(CO)2 + CH3CHCH2", "ωB97M-V": 44.6, "PW6B95-D3(BJ)": 37.1, "PBE0-D3(BJ)": 15.3, "r²SCAN-D4": 8.6}, {"member": "Rh(CH2CHCH2)3 + CH3SH → Rh(CH2CHCH2)2(CH3S) + CH3CHCH2", "ωB97M-V": 28.6, "PW6B95-D3(BJ)": 17.3, "PBE0-D3(BJ)": 0.7, "r²SCAN-D4": -3.7}], "agreement": {"margin": 4.0, "all methods": {"on_each_member's_sign": {"agree": 3, "disagree": 1, "too_close_to_tell": 1}, "on_each_pair's_order": {"agree": 9, "disagree": 0, "too_close_to_tell": 1}}, "PBE0-D3(BJ) against ωB97M-V": {"on_each_member's_sign": {"agree": 3, "disagree": 1, "too_close_to_tell": 1}, "on_each_pair's_order": {"agree": 9, "disagree": 0, "too_close_to_tell": 1}, "mean_difference": -27.7, "mean_absolute_difference_as_percent_of_the_mean_size": 73.0, "mean_absolute_difference_in_changes_between_members_as_percent_of_their_mean_size": 7.0}, "r²SCAN-D4 against ωB97M-V": {"on_each_member's_sign": {"agree": 3, "disagree": 1, "too_close_to_tell": 1}, "on_each_pair's_order": {"agree": 9, "disagree": 0, "too_close_to_tell": 1}, "mean_difference": -26.4, "mean_absolute_difference_as_percent_of_the_mean_size": 70.5, "mean_absolute_difference_in_changes_between_members_as_percent_of_their_mean_size": 66.9}, "PW6B95-D3(BJ) against ωB97M-V": {"on_each_member's_sign": {"agree": 4, "disagree": 0}, "on_each_pair's_order": {"agree": 6, "disagree": 0}, "mean_difference": -7.97, "mean_absolute_difference_as_percent_of_the_mean_size": 18.2, "mean_absolute_difference_in_changes_between_members_as_percent_of_their_mean_size": 14.0}}}]}